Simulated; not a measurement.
{"material": "Fm-3m ZrO₂(110) on Pna2₁ MgGeN₂(010)", "family": "junctions of semiconductors and insulators", "design": {"substrate": "MgGeN2", "film": "ZrO2 Fm-3m", "fit": 1}, "method": "One abrupt interface between two stoichiometric slabs in vacuum, at 0 K, with the film strained to the substrate. Indices are on the axes of each space group's standard setting. Each crystal was relaxed beforehand in r²SCAN+rVV10 in VASP. The learned potential PET-MAD ranked its faces and endings, and with D3 chose the arrangement, and but for magnetic metals and some other magnets set the film's thinning and inner displacements and each slab's far face, which DFT holds as they are. r²SCAN+rVV10 in our DFT code (PAW, 480 eV, dipole correction) relaxed up to 6 Å on each side of the interface, and the same atoms of each slab alone, for up to three pairs of endings. The values are those of the pair with the highest work of separation less the cost of its two cuts, which is the potential's less what the bare slabs gain in DFT. Band edges are those of the unstrained bulk crystals in HSE06, plus any spin–orbit shift from r²SCAN in VASP, lined up by the atoms' potentials in each slab's middle, and followed to the interface along any field there.", "check_against_measurements": {"summary": "The valence offsets were compared with published measurements on 103 pairs, whatever face was measured, and the conduction offsets on 40, many of them derived from measured gaps. They were 0.91 and 0.93 eV off (root mean square). Half of the valence offsets were within 0.38 eV, but 19 missed by over 1 eV, and the worst by 3.9 eV. Sorted afterwards, those with a face that is said to be made neutral by a partly filled plane, or with a warning of a field, did no better than predicting no change, and those with a gap of over 6 eV were about 1.2 eV off. The work and the dipole are unchecked. About a fifth of the library was added after this comparison: most of its magnets, ordered alloys and semimetals, every crystal of over 24 atoms, and those with Pr, Nd or a noble gas.", "properties": {"valence offset": {"bar": "missed, with a mean error in a change of 0.92 eV, against a bar of 0.35 and 1.76 for predicting no change", "least_change_taken_as_resolved": "0.95 eV"}, "conduction offset": {"bar": "missed, with a mean error in a change of 0.70 eV, against a bar of 0.35 and 1.42 for predicting no change", "least_change_taken_as_resolved": "0.95 eV"}}}, "known_limit": "Our DFT code often warns that a k-mesh, which is shifted off Γ, lacks the crystal's symmetry. For 107 bulk crystals with that warning, the HSE06 gaps were within 0.1 eV of VASP's. Its effect on the slabs is untested.", "warnings": ["Nothing tests how far the two crystals would react in time, or whether this interface could be grown. Other faces, endings or oxygen contents can give very different values."], "caution": "Some of these results are doubtful; see the notes after them.", "substrate": {"formula": "MgGeN2", "space_group": "Pna2_1", "lattice_lengths_A": [5.491, 6.593, 5.162], "face": "(010)", "cells_in_the_ending": 1, "outer_planes_before_relaxing": "MgGeN₂, MgGeN₂ at 1.8 Å", "on_the_relaxed_bare_face": "each element's outermost atom lies at a depth of 0.0 Å for N, 0.1 Å for Mg and 0.4 Å for Ge", "hse06_gap_eV": 4.17, "r2scan_rvv10_gap_without_spin_orbit_coupling_eV": 3.33, "spin_orbit_coupling_included": true, "bare_ionisation_energy_eV": 6.5, "bare_electron_affinity_eV": 2.33}, "film": {"formula": "ZrO2", "space_group": "Fm-3m", "lattice_lengths_A": [5.081, 5.081, 5.081], "face": "(110)", "cells_in_the_ending": 1, "outer_planes_before_relaxing": "ZrO₂, ZrO₂ at 1.8 Å", "on_the_relaxed_bare_face": "each element's outermost atom lies at a depth of 0.0 Å for O and 0.3 Å for Zr", "note": "The lattice lengths are the unstrained crystal's, and the bare levels the strained film's.", "hse06_gap_eV": 5.0, "r2scan_rvv10_gap_without_spin_orbit_coupling_eV": 3.89, "spin_orbit_coupling_included": true, "bare_ionisation_energy_eV": 6.62, "bare_electron_affinity_eV": 1.62}, "fit": "3 cells of ZrO₂(110) on 2 of MgGeN₂(010), with [001] along [001], in 56.7 Å² and 195 atoms; the film is strained by +1.9% and +1.6% in the plane and −1.2% along its normal", "values": {"valence_offset_eV": -1.63, "conduction_offset_eV": -0.8, "work_of_separation_J_per_m2": 1.76, "shortest_distance_across_A": 1.86, "interface_dipole_eV": -1.51, "alignment": "staggered (type II), with the lower conduction edge in ZrO₂ and the higher valence edge in MgGeN₂"}, "standard_errors": {}, "definitions": {"valence_offset_eV": "The film's valence edge less the substrate's.", "conduction_offset_eV": "The film's conduction edge less the substrate's.", "work_of_separation_J_per_m2": "The energy to part the interface into two relaxed slabs, with the film still strained.", "shortest_distance_across_A": "The shortest distance between an atom of the substrate and one of the film.", "interface_dipole_eV": "How far joining raises the film's levels against the substrate's, from where a common vacuum level puts them."}, "search": ["the learned potential PET-MAD, with D3's dispersion, relaxed 32 placings of 2 pairs of endings, and has a work of separation of 1.87 J/m² for this one", "MgGeN₂ ends, before relaxing and in one cell of its face, in MgGeN₂, MgGeN₂ at 1.8 Å", "ZrO₂ ends, before relaxing and in one cell of its face, in ZrO₂, ZrO₂ at 1.8 Å"], "other_endings": ["in the same DFT with MgGeN₂ ending in another arrangement of the same planes, which ranks 0.06 J/m² behind: valence offset −1.67 eV, conduction offset −0.84 eV, dipole −1.59 eV and work of separation 1.60 J/m², with a bare ionisation energy of 6.53 eV for MgGeN₂ and O–Ge nearest across (its joined cell's furthest atom, of O, moved 2.12 Å; less sure, for a rearranged joined cell and the start of a reaction or of mixing)"], "bonding": "shortest distance across 1.86 Å (O–Ge, the film's atom first); contacts within 1.17 times their covalent radii and 0.7 Å of both atoms' shortest: O–Ge 3.5 per nm² at 1.86–1.92 Å, O–Mg 5.3 per nm² at 1.93–2.07 Å, Zr–N 5.3 per nm² at 2.17–2.31 Å", "structure": {"cell_A": [[5.162, 0.0, 0.0], [0.0, 10.981, 0.0], [0.0, 0.0, 51.84]], "symbols": "N Mg Ge N N Ge Mg N N Mg Ge N N Ge Mg N N Mg Ge N N Ge Mg N N Mg Ge N N Ge Mg N N Mg Ge N N Ge Mg N N Mg Ge N N Ge Mg N N Mg Ge N N Ge Mg N N Mg Ge N N Ge Mg N N Mg Ge N N Ge Mg N N Mg Ge N N Ge Mg N N Mg Ge N N Ge Mg N N Mg Ge N N Ge Mg N Zr O O Zr O O Zr O O Zr O O Zr O O Zr O O Zr O O Zr O O Zr O O Zr O O Zr O O Zr O O Zr O O Zr O O Zr O O Zr O O Zr O O Zr O O Zr O O Zr O O Zr O O Zr O O Zr O O Zr O O Zr O O Zr O O Zr O O Zr O O Zr O O Zr O O Zr O O Zr O O Zr O O", "substrate_atoms": 96, "positions_from_the_learned_potential_A": [[0.66, 3.07, 6.75], [5.1, 4.94, 6.9], [2.33, 3.32, 7.16], [3.09, 4.95, 7.03], [3.09, 2.19, 8.4], [2.53, 0.42, 8.52], [5.15, 2.27, 8.5], [0.68, 0.33, 8.63], [3.26, 5.18, 10.06], [2.58, 3.22, 10.2], [5.12, 5.09, 10.18], [0.48, 3.3, 10.29], [0.49, 0.55, 11.7], [5.12, 2.34, 11.82], [2.58, 0.47, 11.83], [3.26, 2.42, 11.94], [0.68, 3.08, 13.35], [5.16, 5.02, 13.46], [2.54, 3.15, 13.47], [3.07, 4.94, 13.59], [3.07, 2.2, 15.0], [2.54, 0.4, 15.11], [5.16, 2.28, 15.13], [0.68, 0.33, 15.23], [3.26, 5.16, 16.65], [2.58, 3.21, 16.75], [5.12, 5.09, 16.77], [0.49, 3.3, 16.89], [0.49, 0.55, 18.29], [5.12, 2.34, 18.41], [2.58, 0.47, 18.43], [3.26, 2.42, 18.53], [0.68, 3.08, 19.95], [5.16, 5.02, 20.05], [2.54, 3.15, 20.07], [3.05, 4.94, 20.19], [3.06, 2.21, 21.6], [2.55, 0.42, 21.67], [0.01, 2.28, 21.71], [0.7, 0.32, 21.77], [3.23, 5.16, 23.29], [2.59, 3.19, 23.53], [5.07, 5.07, 23.38], [0.51, 3.32, 23.45], [0.57, 0.52, 24.74], [5.11, 2.23, 24.8], [2.53, 0.23, 24.99], [3.34, 2.12, 25.18], [0.66, 8.56, 6.75], [5.1, 10.43, 6.9], [2.33, 8.81, 7.16], [3.09, 10.44, 7.03], [3.09, 7.68, 8.4], [2.53, 5.91, 8.52], [5.15, 7.76, 8.5], [0.68, 5.82, 8.63], [3.26, 10.67, 10.06], [2.58, 8.71, 10.2], [5.12, 10.58, 10.18], [0.48, 8.79, 10.29], [0.49, 6.04, 11.7], [5.12, 7.83, 11.82], [2.58, 5.96, 11.83], [3.26, 7.91, 11.94], [0.68, 8.57, 13.35], [5.16, 10.51, 13.46], [2.54, 8.64, 13.47], [3.07, 10.43, 13.59], [3.07, 7.69, 15.0], [2.54, 5.9, 15.11], [5.16, 7.77, 15.13], [0.68, 5.82, 15.23], [3.26, 10.65, 16.65], [2.58, 8.7, 16.75], [5.12, 10.58, 16.77], [0.49, 8.79, 16.89], [0.49, 6.04, 18.29], [5.12, 7.83, 18.41], [2.58, 5.96, 18.43], [3.26, 7.91, 18.53], [0.68, 8.57, 19.95], [5.16, 10.51, 20.05], [2.54, 8.64, 20.07], [3.07, 10.43, 20.15], [3.06, 7.66, 21.57], [2.53, 5.86, 21.75], [5.15, 7.74, 21.68], [0.67, 5.81, 21.87], [3.29, 10.62, 23.14], [2.59, 8.73, 23.29], [5.13, 10.57, 23.3], [0.51, 8.74, 23.42], [0.26, 5.99, 25.0], [4.94, 7.82, 24.83], [2.08, 6.93, 25.7], [3.32, 8.48, 25.23], [3.86, 5.3, 44.77], [0.04, 7.14, 45.05], [2.77, 7.13, 45.09], [1.33, 7.13, 43.51], [2.49, 5.3, 43.27], [5.12, 5.31, 43.23], [4.27, 5.3, 41.28], [0.69, 7.14, 41.47], [3.3, 7.13, 41.32], [1.66, 7.14, 39.62], [2.94, 5.31, 39.62], [0.38, 5.31, 39.62], [4.24, 5.31, 37.85], [0.36, 7.14, 37.85], [2.96, 7.14, 37.85], [1.66, 7.14, 36.07], [2.94, 5.31, 36.07], [0.38, 5.31, 36.07], [4.24, 5.31, 34.3], [0.36, 7.14, 34.3], [2.96, 7.14, 34.3], [1.66, 7.14, 32.52], [2.94, 5.31, 32.52], [0.38, 5.31, 32.52], [4.23, 5.28, 30.82], [0.47, 6.96, 30.72], [3.06, 7.31, 30.72], [1.77, 7.06, 29.02], [2.58, 5.29, 29.56], [0.34, 5.32, 28.49], [4.43, 4.99, 26.88], [0.64, 8.15, 26.44], [3.06, 6.49, 27.29], [3.86, 8.96, 44.77], [0.04, 10.8, 45.05], [2.77, 10.79, 45.09], [1.33, 10.79, 43.51], [2.49, 8.96, 43.27], [5.12, 8.97, 43.23], [4.27, 8.96, 41.28], [0.69, 10.8, 41.47], [3.3, 10.79, 41.32], [1.66, 10.8, 39.62], [2.94, 8.97, 39.62], [0.38, 8.97, 39.62], [4.24, 8.97, 37.85], [0.36, 10.8, 37.85], [2.96, 10.8, 37.85], [1.66, 10.8, 36.07], [2.94, 8.97, 36.07], [0.38, 8.97, 36.07], [4.24, 8.97, 34.3], [0.36, 10.8, 34.3], [2.96, 10.8, 34.3], [1.66, 10.8, 32.52], [2.94, 8.97, 32.52], [0.38, 8.97, 32.52], [4.3, 8.99, 30.77], [0.55, 10.84, 30.65], [3.16, 10.74, 30.71], [1.58, 10.66, 28.81], [2.78, 8.93, 28.75], [0.22, 8.76, 28.97], [4.14, 9.21, 27.2], [0.04, 10.93, 27.56], [2.78, 10.84, 26.96], [3.86, 1.64, 44.77], [0.04, 3.48, 45.05], [2.77, 3.47, 45.09], [1.33, 3.47, 43.51], [2.49, 1.64, 43.27], [5.12, 1.65, 43.23], [4.27, 1.64, 41.28], [0.69, 3.48, 41.47], [3.3, 3.47, 41.32], [1.66, 3.48, 39.62], [2.94, 1.65, 39.62], [0.38, 1.64, 39.62], [4.24, 1.65, 37.85], [0.36, 3.48, 37.85], [2.96, 3.48, 37.85], [1.66, 3.48, 36.07], [2.94, 1.65, 36.07], [0.38, 1.64, 36.07], [4.24, 1.65, 34.3], [0.36, 3.48, 34.3], [2.96, 3.48, 34.3], [1.66, 3.48, 32.52], [2.94, 1.65, 32.52], [0.38, 1.64, 32.52], [4.24, 1.59, 30.76], [0.45, 3.66, 30.79], [3.04, 3.31, 30.75], [1.67, 3.45, 29.08], [2.57, 1.53, 28.93], [5.14, 2.11, 28.96], [3.89, 1.71, 27.26], [0.3, 3.1, 26.46], [3.07, 3.67, 27.55]], "relaxed_positions_A": [[0.66, 3.07, 6.75], [5.1, 4.94, 6.9], [2.33, 3.32, 7.16], [3.09, 4.95, 7.03], [3.09, 2.19, 8.4], [2.53, 0.42, 8.52], [5.15, 2.27, 8.5], [0.68, 0.33, 8.63], [3.26, 5.18, 10.06], [2.58, 3.22, 10.2], [5.12, 5.09, 10.18], [0.48, 3.3, 10.29], [0.49, 0.55, 11.7], [5.12, 2.34, 11.82], [2.58, 0.47, 11.83], [3.26, 2.42, 11.94], [0.68, 3.08, 13.35], [5.16, 5.02, 13.46], [2.54, 3.15, 13.47], [3.07, 4.94, 13.59], [3.07, 2.2, 15.0], [2.54, 0.4, 15.11], [5.16, 2.28, 15.13], [0.68, 0.33, 15.23], [3.26, 5.16, 16.65], [2.58, 3.21, 16.75], [5.12, 5.09, 16.77], [0.49, 3.3, 16.89], [0.49, 0.55, 18.29], [5.12, 2.34, 18.41], [2.58, 0.47, 18.43], [3.26, 2.42, 18.53], [0.68, 3.08, 19.95], [5.16, 5.02, 20.05], [2.54, 3.15, 20.07], [3.05, 4.94, 20.21], [3.06, 2.22, 21.61], [2.55, 0.43, 21.67], [0.0, 2.28, 21.7], [0.69, 0.32, 21.79], [3.22, 5.18, 23.33], [2.59, 3.19, 23.51], [5.06, 5.07, 23.39], [0.5, 3.31, 23.46], [0.54, 0.51, 24.78], [5.11, 2.22, 24.81], [2.52, 0.24, 24.99], [3.33, 2.14, 25.2], [0.66, 8.56, 6.75], [5.1, 10.43, 6.9], [2.33, 8.81, 7.16], [3.09, 10.44, 7.03], [3.09, 7.68, 8.4], [2.53, 5.91, 8.52], [5.15, 7.76, 8.5], [0.68, 5.82, 8.63], [3.26, 10.67, 10.06], [2.58, 8.71, 10.2], [5.12, 10.58, 10.18], [0.48, 8.79, 10.29], [0.49, 6.04, 11.7], [5.12, 7.83, 11.82], [2.58, 5.96, 11.83], [3.26, 7.91, 11.94], [0.68, 8.57, 13.35], [5.16, 10.51, 13.46], [2.54, 8.64, 13.47], [3.07, 10.43, 13.59], [3.07, 7.69, 15.0], [2.54, 5.9, 15.11], [5.16, 7.77, 15.13], [0.68, 5.82, 15.23], [3.26, 10.65, 16.65], [2.58, 8.7, 16.75], [5.12, 10.58, 16.77], [0.49, 8.79, 16.89], [0.49, 6.04, 18.29], [5.12, 7.83, 18.41], [2.58, 5.96, 18.43], [3.26, 7.91, 18.53], [0.68, 8.57, 19.95], [5.16, 10.51, 20.05], [2.54, 8.64, 20.07], [3.07, 10.43, 20.16], [3.06, 7.66, 21.59], [2.53, 5.87, 21.76], [5.15, 7.74, 21.68], [0.66, 5.81, 21.88], [3.28, 10.62, 23.16], [2.59, 8.73, 23.3], [5.12, 10.56, 23.31], [0.52, 8.74, 23.43], [0.24, 5.97, 25.03], [4.95, 7.8, 24.83], [2.1, 6.89, 25.67], [3.33, 8.48, 25.25], [3.87, 5.3, 44.76], [0.04, 7.13, 45.04], [2.77, 7.12, 45.08], [1.34, 7.12, 43.5], [2.49, 5.29, 43.26], [5.12, 5.3, 43.22], [4.28, 5.29, 41.27], [0.69, 7.13, 41.46], [3.31, 7.12, 41.31], [1.66, 7.13, 39.61], [2.94, 5.3, 39.61], [0.38, 5.3, 39.61], [4.24, 5.3, 37.84], [0.36, 7.13, 37.84], [2.96, 7.13, 37.84], [1.66, 7.13, 36.06], [2.94, 5.3, 36.06], [0.38, 5.3, 36.06], [4.24, 5.3, 34.29], [0.36, 7.13, 34.29], [2.96, 7.13, 34.29], [1.66, 7.13, 32.51], [2.94, 5.3, 32.51], [0.38, 5.3, 32.51], [4.24, 5.28, 30.78], [0.48, 6.97, 30.73], [3.08, 7.29, 30.72], [1.79, 7.05, 29.01], [2.57, 5.28, 29.57], [0.3, 5.31, 28.54], [4.45, 4.98, 26.88], [0.65, 8.14, 26.45], [3.04, 6.47, 27.3], [3.87, 8.96, 44.76], [0.04, 10.79, 45.04], [2.77, 10.78, 45.08], [1.34, 10.78, 43.5], [2.49, 8.95, 43.26], [5.12, 8.96, 43.22], [4.28, 8.95, 41.27], [0.69, 10.79, 41.46], [3.31, 10.78, 41.31], [1.66, 10.79, 39.61], [2.94, 8.96, 39.61], [0.38, 8.96, 39.61], [4.24, 8.96, 37.84], [0.36, 10.79, 37.84], [2.96, 10.79, 37.84], [1.66, 10.79, 36.06], [2.94, 8.96, 36.06], [0.38, 8.96, 36.06], [4.24, 8.96, 34.29], [0.36, 10.79, 34.29], [2.96, 10.79, 34.29], [1.66, 10.79, 32.51], [2.94, 8.96, 32.51], [0.38, 8.96, 32.51], [4.3, 8.98, 30.75], [0.55, 10.83, 30.65], [3.16, 10.73, 30.72], [1.59, 10.64, 28.79], [2.83, 8.92, 28.77], [0.27, 8.75, 28.97], [4.15, 9.19, 27.19], [0.03, 10.92, 27.58], [2.77, 10.83, 26.96], [3.87, 1.63, 44.76], [0.04, 3.47, 45.04], [2.77, 3.46, 45.08], [1.34, 3.46, 43.5], [2.49, 1.63, 43.26], [5.12, 1.64, 43.22], [4.28, 1.63, 41.27], [0.69, 3.47, 41.46], [3.31, 3.46, 41.31], [1.66, 3.47, 39.61], [2.94, 1.64, 39.61], [0.38, 1.64, 39.61], [4.24, 1.64, 37.84], [0.36, 3.47, 37.84], [2.96, 3.47, 37.84], [1.66, 3.47, 36.06], [2.94, 1.64, 36.06], [0.38, 1.64, 36.06], [4.24, 1.64, 34.29], [0.36, 3.47, 34.29], [2.96, 3.47, 34.29], [1.66, 3.47, 32.51], [2.94, 1.64, 32.51], [0.38, 1.64, 32.51], [4.24, 1.59, 30.73], [0.45, 3.63, 30.8], [3.05, 3.32, 30.76], [1.67, 3.45, 29.07], [2.57, 1.52, 28.96], [5.14, 2.12, 28.95], [3.87, 1.7, 27.26], [0.29, 3.12, 26.47], [3.06, 3.66, 27.55]], "largest_force_eV_per_A": 0.013}, "notes_on_the_results": {"warnings": ["The joined cell has rearranged, moving an atom of Mg in MgGeN₂ by 1.2 Å and an atom of O in ZrO₂ by 1.3 Å, and another search could end elsewhere.", "The crystals have begun to react or mix, and the values include that. These atoms have lost at least half of their shortest bonds to their own crystal, and are bonded to the other: 1 O of ZrO₂ (from Zr to Ge)."]}, "run_times": ["structure search with the learned potential PET-MAD and D3 (195 atoms): 651 s on 16 vCPUs (AMD EPYC).", "r²SCAN+rVV10 potentials and edges of a bulk crystal in our DFT code, 2 runs (3 to 16 atoms): 3 to 9 s each on 16 vCPUs (AMD EPYC).", "HSE06 band edges of a bulk crystal in our DFT code, 2 runs (3 to 16 atoms): 7 to 14 s each on 16 vCPUs (AMD EPYC, Intel Xeon).", "r²SCAN+rVV10 relaxation of a slab in our DFT code, 5 runs (96 to 195 atoms): 66 to 601 s each on 16 vCPUs (AMD EPYC, Intel Xeon).", "r²SCAN+rVV10 single point of a slab in our DFT code, 5 runs (96 to 195 atoms): 31 to 164 s each on 16 vCPUs (AMD EPYC, Intel Xeon)."]}